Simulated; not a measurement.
{"reaction": "MoO2Br2 + Si2H6 → MoO(SiH3O)(SiH3)Br2", "what": "Addition in the gas: the Si–SiH3 bond of Si2H6 adds across Mo=O, with SiH3 going to Mo.", "about": "One reaction of two uncharged molecules in the gas. The first is a precursor for atomic layer or chemical vapour deposition, a fragment of one or the product of its earlier exchanges, and the other a co-reactant, etchant, by-product or radical that it may meet. Such reactions run where doses overlap, and are only analogues of those on a surface. The reaction was listed by rule, so the same pair may react faster in another way, and its molecules may never have been made. Each is taken as a monomer, though some, such as BH3 and many of Al's, dimerise. Formulas show which atoms are joined, and no multiple bonds.", "method": {"program": "PySCF 2.15.1, in Gaussian basis sets with density fitting. Elements beyond Kr have scalar-relativistic core potentials, and lighter ones no relativity.", "search": "The learned potential OrbMol-v2 searched each molecule's shapes, conformers and spins. It sought the path from random guesses with the bonds half made, and by drawing the free molecules together, and followed each saddle down on both sides. Isomers of one complex are taken to interconvert freely.", "structures": "The lowest few forms of each molecule and the lowest path's saddles were relaxed in ωB97X-D3(BJ), in def2-TZVP with def2-SVP on C and H. So were that path's intermediates, and the reactants' complex and the deepest one where the potential binds them by over 34 kJ/mol, in one whole spin. That functional also gave the harmonic vibrations (by finite differences), the dipoles, the Mayer bond orders and the Hirshfeld charges, whose free atoms are spherical, spin-restricted Hartree–Fock ones.", "energies": "Single points on those structures in def2-TZVPD, with no counterpoise correction. ωB97M-V is the main method, and each molecule has the spin that is lowest in it. Open shells are unrestricted, and so is a singlet saddle, pair's complex or molecule with a partly filled d shell, where ωB97X-D3(BJ) finds that lower. Those states were tested for stability only in that functional, from which the others start. The d⁰ molecules of Cr, Ru and Os were tested too, unless a doubt says otherwise, but are taken as open shells only where all four functionals prefer that by 8 kJ/mol or more, since exact exchange favours it. Other singlet molecules are restricted and untested. r²SCAN has no exact exchange, and usually puts barriers too low. Spin–orbit coupling is left out, but for the levels of free O, OH and halogen atoms, which are from separate first-order PBE0 runs in our DFT code.", "CCSD(T)": "On restricted Hartree–Fock orbitals with a frozen core, in def2-TZVPP, plus MP2's change on going to def2-QZVPP. It isn't extrapolated to a complete basis. Transition metals' outer s and p shells, and the d shells of Ga to Br and In to I, are correlated in these valence bases with no counterpoise correction, which overbinds their saddles and complexes (by up to 26 kJ/mol, or 39%, in a few tests in MP2).", "thermal_terms": "Ideal gases at 1 bar, of rigid rotors with unscaled harmonic vibrations, each in one conformer. The entropy of modes under about 100 cm⁻¹ is damped by Grimme's formula. All the methods share these terms.", "rates": "Transition-state theory from the free reactants over each saddle, with Eckart's tunnelling. That is in series with their meeting, as hard spheres 5 Å across, and with the products' parting, by detailed balance with such a meeting (or for a single product, with its falling apart at kT/h). They're forward rates, in the limit of high pressure, with any complex in a steady state. An error of 10 kJ/mol changes one eightfold at 300 °C. The shared entropies' error can be tenfold too, and isn't in the spread."}, "known_errors": ["Against measurements on small molecules, ωB97M-V missed three of our five marks. Its reaction enthalpies are off by 7 kJ/mol on average (8%) in 27 cases with no transition metal, which passed, and by 20 (24%) in 14 with one, which missed. Its 16 rates of abstraction are off threefold on average, which passed. Its 12 other rates are off twentyfold, and their changes between like cases by 106%, which missed. The worst are its only two of transition metals: Ti(NMe2)4 with NH3 is ten million times too slow, for no known reason, and Fe(CO)4 with H2, which changes spin, 20,000 times too fast. Its 20 activation energies are off by 7 kJ/mol (42%), which missed. In that order CCSD(T), which lacks that Ti case, is off by 6%, 16%, elevenfold, eightfold and 21%. Four more cases have no calculated rate. Nearly all the rates are of silanes and germanes, and none is of Mo, W, Ru, Rh or Ir, nor of an exchange between centres, a silylation, an addition to an oxo or a transfer of O.", "In 47 random cases with a rate, most of them small, a separate search from other random starts gave one over ten times higher in 1 (2%), by 300,000 times, and over ten times lower in 2.", "DFT refines only the potential's lowest saddle for a stage, unless that fails. "], "molecules": {"MoO2Br2": {"spin": "singlet", "charges_e": ["Mo +0.83"], "dipole_D": 1.25, "symmetry_number": 2}, "Si2H6": {"spin": "singlet", "reacting_bonds": ["Si–Si 2.33 Å, order 0.95"], "charges_e": ["Si +0.20"], "dipole_D": 0.0, "symmetry_number": 6}, "MoO(SiH3O)(SiH3)Br2": {"spin": "singlet", "reacting_bonds": ["Mo–Si 2.58 Å, order 0.87", "Si–O 1.67 Å, order 0.97"], "charges_e": ["Mo +0.72", "Si +0.38"], "dipole_D": 1.85, "symmetry_number": 1}}, "the_parted_bond_in_the_product": "Si–Si 4.75 Å, order 0.00", "reaction_enthalpy_at_298_K_kJ_mol": {"ωB97M-V": -76.6, "PW6B95-D3(BJ)": -69.1, "PBE0-D3(BJ)": -60.9, "r²SCAN-D4": -44.4, "CCSD(T)": -57.6, "range": "32.2 kJ/mol, 52% of their mean size", "signs": "agree"}, "of_which_zero_point_kJ_mol": 9.1, "reaction_entropy_at_298_K_J_mol_K": -154.1, "ωB97M-V_reaction_free_energy_at_1_bar_kJ_mol": {"100 °C": -18.3, "200 °C": -1.8, "300 °C": 14.7, "400 °C": 31.0}, "paths": [{"whole_spin": "singlet", "tries": 192, "path": "The lowest found. A lower one may exist.", "stages": [{"saddle_between": "the reactants' complex and the product, by descents in DFT", "imaginary_mode_cm-1": "388i", "enthalpy_over_the_free_reactants_at_298_K_kJ_mol": {"ωB97M-V": 132.3, "PW6B95-D3(BJ)": 118.2, "PBE0-D3(BJ)": 124.1, "r²SCAN-D4": 135.9, "CCSD(T)": 138.4, "range": "20.2 kJ/mol, 16% of their mean size", "signs": "agree"}, "of_which_zero_point_kJ_mol": 7.7, "entropy_at_298_K_J_mol_K": -181.3, "parting": ["Si–Si 2.72 Å, order 0.45"], "forming": ["Mo–Si 2.66 Å, order 0.64", "Si–O 2.06 Å, order 0.48"], "other_bonds_between_the_two": ["Mo–Si 2.86 Å, order 0.24"], "charge_on_the_first_reactants_atoms_e": -0.05, "structure_Å": "Mo 0.00 0.00 0.00; Br 0.29 2.21 -1.01; Br 0.48 -1.47 1.90; O 0.62 -0.97 -1.27; O -1.65 0.10 0.23; Si 2.17 1.02 1.15; H 3.02 0.21 2.05; H 1.07 1.62 1.97; H 2.92 2.13 0.52; Si 2.62 -0.63 -0.96; H 3.84 -0.06 -0.31; H 2.65 -0.09 -2.33; H 2.75 -2.08 -0.76"}]}], "rates": {"°C": [100, 200, 300, 400], "log10_rate_constant_cm3_per_molecule_and_s": {"ωB97M-V": [-34.4, -30.4, -27.7, -25.8], "PW6B95-D3(BJ)": [-32.4, -28.8, -26.4, -24.7], "PBE0-D3(BJ)": [-33.3, -29.4, -26.9, -25.1], "r²SCAN-D4": [-34.9, -30.7, -28.0, -26.0], "CCSD(T)": [-35.3, -31.0, -28.2, -26.2], "range": [2.9, 2.2, 1.8, 1.5]}, "ωB97M-V_log10_chance_per_collision": [-24.9, -20.9, -18.3, -16.4], "ωB97M-V_limited_at_300_°C_by": "a saddle", "ωB97M-V_tunnelling_factor_at_the_highest_saddle": [1.1, 1.1, 1.0, 1.0]}, "doubts": ["A single product has to lose its energy in collisions, so at a reactor's low pressure the rate can be far lower, or the product may fall apart in another way."], "run_times": ["search over shapes, conformers and spins, with the learned potential OrbMol-v2, 3 runs (5 to 13 atoms): 16 to 50 s each on 4 vCPUs (AMD EPYC, Intel Xeon).", "ωB97X-D3(BJ) relaxations and vibrations, and single points in four functionals, in PySCF (5 atoms): 280 s on 8 vCPUs (AMD EPYC).", "ωB97X-D3(BJ) relaxations and vibrations, and single points in four functionals, in PySCF (8 atoms): 60 s on 4 vCPUs (AMD EPYC).", "ωB97X-D3(BJ) relaxations and vibrations, and single points in four functionals, in PySCF (13 atoms): 1,736 s on 16 vCPUs (AMD EPYC).", "search for a reaction's path, with the learned potential OrbMol-v2, 2 runs (13 atoms): 260 to 565 s each on 16 vCPUs (AMD EPYC).", "ωB97X-D3(BJ) saddle search and vibrations, and single points in four functionals, in PySCF (13 atoms): 1,989 s on 16 vCPUs (AMD EPYC).", "CCSD(T) in a triple-zeta basis, and MP2 in that and a quadruple-zeta one, in PySCF, 2 runs (13 atoms): 4,565 to 4,592 s each on 32 vCPUs (AMD EPYC, Intel Xeon).", "CCSD(T) in a triple-zeta basis, and MP2 in that and a quadruple-zeta one, in PySCF (5 atoms): 796 s on 8 vCPUs (AMD EPYC).", "CCSD(T) in a triple-zeta basis, and MP2 in that and a quadruple-zeta one, in PySCF (8 atoms): 59 s on 4 vCPUs (AMD EPYC)."]}